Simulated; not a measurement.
{"material": "Cc Cu₂SiS₃(010) on F-43m GaSb(110)", "family": "junctions of semiconductors and insulators", "design": {"substrate": "GaSb", "film": "Cu2SiS3", "fit": 1}, "method": "One abrupt interface between two stoichiometric slabs in vacuum, at 0 K, with the film strained to the substrate. Each crystal was relaxed beforehand in r²SCAN+rVV10 in VASP. The learned potential PET-MAD ranked its faces and endings, and with D3 chose the arrangement, and but for a ferromagnet set the film's thinning and inner displacements and each slab's far face, which DFT holds as they are. r²SCAN+rVV10 in our DFT code (PAW, 480 eV, dipole correction) relaxed up to 6 Å on each side of the interface, and the same atoms of each slab alone, for up to three pairs of endings. The values are those of the pair with the highest work of separation less what its two cuts cost in the potential. Band edges are those of the unstrained bulk crystals in HSE06, plus any spin–orbit shift from r²SCAN in VASP, lined up by the atoms' potentials in each slab's middle, and followed to the interface along any field there.", "check_against_measurements": {"summary": "The valence offsets were compared with published measurements on 103 pairs, whatever face was measured, and the conduction offsets on 40, many of them derived from measured gaps. They were 0.91 and 0.93 eV off (root mean square). Half of the valence offsets were within 0.38 eV, but 19 missed by over 1 eV, and the worst by 3.9 eV. Sorted afterwards, those with a face that is said to be made neutral by a partly filled plane, or with a warning of a field, did no better than predicting no change, and those with a gap of over 6 eV were about 1.2 eV off. The work and the dipole are unchecked. About a fifth of the library was added after this comparison: most of its magnets, ordered alloys and semimetals, every crystal of over 24 atoms, and those with Pr, Nd or a noble gas.", "properties": {"valence offset": {"bar": "missed, with a mean error in a change of 0.92 eV, against a bar of 0.35 and 1.76 for predicting no change", "least_change_taken_as_resolved": "0.95 eV"}, "conduction offset": {"bar": "missed, with a mean error in a change of 0.70 eV, against a bar of 0.35 and 1.42 for predicting no change", "least_change_taken_as_resolved": "0.95 eV"}}}, "known_limit": "Our DFT code often warns that a k-mesh, which is shifted off Γ, lacks the crystal's symmetry. For 107 bulk crystals with that warning, the HSE06 gaps were within 0.1 eV of VASP's. Its effect on the slabs is untested.", "warnings": ["Nothing tests whether the two crystals would react, or whether this interface could be grown. Other faces, endings or oxygen contents can give very different values."], "substrate": {"formula": "GaSb", "space_group": "F-43m", "lattice_lengths_A": [6.11, 6.11, 6.11], "face": "(110)", "cells_in_the_ending": 1, "outer_planes_before_relaxing": "GaSb, GaSb at 2.2 Å", "hse06_gap_eV": 0.61, "spin_orbit_coupling_included": true, "bare_ionisation_energy_eV": 4.57, "bare_electron_affinity_eV": 3.95}, "film": {"formula": "Cu2SiS3", "space_group": "Cc", "lattice_lengths_A": [6.284, 11.067, 6.266], "face": "(010)", "cells_in_the_ending": 1, "outer_planes_before_relaxing": "CuSiS₂, Cu₂S₂ at 1.9 Å", "hse06_gap_eV": 2.51, "spin_orbit_coupling_included": true, "bare_ionisation_energy_eV": 6.05, "bare_electron_affinity_eV": 3.54}, "fit": "2 cells of Cu₂SiS₃(010) on 3 of GaSb(110), with [101] along [1-1-2], in 79.2 Å² and 162 atoms; the film is strained by +4.0% and +1.8% in the plane and −2.3% along its normal", "values": {"valence_offset_eV": -0.75, "conduction_offset_eV": 1.14, "work_of_separation_J_per_m2": 0.55, "shortest_distance_across_A": 2.41, "interface_dipole_eV": 0.73, "alignment": "straddling (type I), with the lower conduction edge in GaSb and the higher valence edge in GaSb"}, "standard_errors": {}, "definitions": {"valence_offset_eV": "The film's valence edge less the substrate's.", "conduction_offset_eV": "The film's conduction edge less the substrate's.", "work_of_separation_J_per_m2": "The energy to part the interface into two relaxed slabs, with the film still strained.", "shortest_distance_across_A": "The shortest distance between an atom of the substrate and one of the film.", "interface_dipole_eV": "How far joining raises the film's levels against the substrate's, from where a common vacuum level puts them."}, "search": ["the learned potential PET-MAD, with D3's dispersion, relaxed 32 placings, and has a work of separation of 0.57 J/m² for this one", "GaSb ends, before relaxing and in one cell of its face, in GaSb, GaSb at 2.2 Å", "Cu₂SiS₃ ends, before relaxing and in one cell of its face, in CuSiS₂, Cu₂S₂ at 1.9 Å"], "other_endings": [], "bonding": "shortest distance across 2.41 Å (Si–Ga, the film's atom first); contacts within 1.17 times their covalent radii and 0.7 Å of both atoms' shortest: Si–Ga 2.5 per nm² at 2.41–2.49 Å, S–Ga 1.3 per nm² at 2.45 Å, S–Sb 1.3 per nm² at 2.57 Å, Cu–Sb 2.5 per nm² at 2.59–2.67 Å, Cu–Ga 1.3 per nm² at 2.93 Å", "structure": {"cell_A": [[4.32, 6.11, 0.0], [-8.64, 6.11, 0.0], [0.0, 0.0, 57.6]], "symbols": "Ga Sb Ga Sb Ga Sb Ga Sb Ga Sb Ga Sb Ga Sb Ga Sb Ga Sb Ga Sb Ga Sb Ga Sb Ga Sb Ga Sb Ga Sb Ga Sb Ga Sb Ga Sb Ga Sb Ga Sb Ga Sb Ga Sb Ga Sb Ga Sb Ga Sb Ga Sb Ga Sb Ga Sb Ga Sb Ga Sb Ga Sb Ga Sb Ga Sb S S Si Cu S Cu Cu S Cu Si S S S S Si Cu S Cu Cu S Cu Si S S S S Si Cu S Cu Cu S Cu Si S S S S Si Cu S Cu Cu S Cu Si S S S S Si Cu S Cu Cu S Cu Si S S S S Si Cu S Cu Cu S Cu Si S S S S Si Cu S Cu Cu S Cu Si S S S S Si Cu S Cu Cu S Cu Si S S", "substrate_atoms": 66, "positions_from_the_learned_potential_A": [[-0.01, 6.57, 7.56], [-2.17, 7.85, 6.78], [-2.16, 9.14, 9.12], [-4.32, 4.57, 9.25], [-4.32, 6.12, 11.39], [-2.16, 7.66, 11.36], [-2.16, 9.16, 13.54], [-4.32, 10.69, 13.54], [-4.32, 6.11, 15.7], [-2.16, 7.64, 15.7], [-2.16, 9.16, 17.86], [-4.32, 10.69, 17.86], [-4.32, 6.11, 20.02], [-2.16, 7.64, 20.02], [-2.16, 9.16, 22.18], [-4.32, 10.69, 22.18], [-4.3, 6.15, 24.32], [-2.14, 7.67, 24.36], [-2.15, 9.25, 26.51], [-4.38, 10.69, 26.49], [-4.0, 6.08, 28.67], [-2.18, 8.01, 28.77], [-4.33, 6.57, 7.56], [-6.49, 7.85, 6.78], [-6.48, 9.14, 9.12], [-4.32, 10.68, 9.25], [0.0, 0.01, 11.39], [-6.48, 7.66, 11.36], [-6.48, 9.16, 13.54], [0.0, 4.58, 13.54], [0.0, 0.0, 15.7], [-6.48, 7.64, 15.7], [2.16, 3.05, 17.86], [0.0, 4.58, 17.86], [0.0, 0.0, 20.02], [-6.48, 7.64, 20.02], [-6.48, 9.16, 22.18], [0.0, 4.58, 22.18], [4.31, 6.11, 24.33], [-6.49, 7.63, 24.33], [-6.44, 9.05, 26.58], [0.03, 4.5, 26.5], [4.18, 6.01, 28.72], [-6.45, 7.31, 28.56], [-0.01, 0.46, 7.56], [-2.17, 1.74, 6.78], [-2.16, 3.03, 9.12], [0.0, 4.57, 9.25], [0.0, 6.12, 11.39], [-2.16, 1.55, 11.36], [-2.16, 3.05, 13.54], [-4.32, 4.58, 13.54], [0.0, 6.11, 15.7], [2.16, 7.64, 15.7], [-2.16, 3.05, 17.86], [-4.32, 4.58, 17.86], [0.0, 6.11, 20.02], [2.16, 7.64, 20.02], [-2.16, 3.05, 22.18], [-4.32, 4.58, 22.18], [-0.02, 6.08, 24.37], [2.14, 7.61, 24.32], [-2.18, 3.1, 26.42], [-4.28, 4.64, 26.47], [-0.29, 6.27, 28.43], [2.05, 7.58, 28.51], [2.75, 5.7, 50.82], [0.49, 2.42, 50.73], [-1.25, 1.5, 50.09], [0.97, 4.53, 50.06], [-2.68, 2.54, 48.97], [-2.75, 4.87, 48.91], [-0.54, 7.86, 48.83], [-7.0, 5.54, 48.7], [-1.62, 1.73, 47.11], [0.6, 4.93, 47.04], [2.63, 5.53, 46.99], [0.56, 2.65, 46.95], [-7.02, 5.69, 45.28], [-2.76, 2.47, 45.2], [-0.46, 7.97, 45.2], [-4.87, 10.88, 45.17], [0.58, 2.47, 43.52], [-5.94, 4.77, 43.45], [-1.61, 1.71, 43.36], [2.74, 5.52, 43.29], [-0.55, 7.82, 41.64], [-4.78, 11.03, 41.61], [-7.08, 5.52, 41.61], [-2.7, 2.64, 41.54], [2.7, 5.69, 39.87], [0.48, 2.47, 39.8], [-1.54, 1.86, 39.79], [0.53, 4.77, 39.77], [-2.66, 2.47, 38.12], [-2.7, 4.77, 38.04], [-0.53, 7.82, 37.96], [-6.98, 5.52, 37.88], [-1.63, 1.71, 36.23], [0.62, 4.92, 36.21], [2.64, 5.52, 36.2], [0.54, 2.64, 36.13], [-7.03, 5.7, 34.5], [-2.76, 2.47, 34.4], [-0.45, 7.95, 34.39], [-4.95, 10.93, 34.3], [0.59, 2.48, 32.67], [-5.71, 4.66, 32.87], [-1.65, 1.8, 32.5], [2.73, 5.65, 32.4], [-0.61, 7.7, 30.92], [-4.59, 11.02, 30.87], [-6.87, 5.44, 31.13], [-2.85, 2.62, 30.72], [-3.73, 5.7, 50.82], [-1.67, 8.53, 50.73], [-3.41, 7.61, 50.09], [-5.51, 4.53, 50.06], [-4.84, 8.65, 48.97], [-4.91, 10.97, 48.91], [-7.02, 7.86, 48.83], [-0.52, 5.54, 48.7], [-3.78, 7.84, 47.11], [-5.88, 4.93, 47.04], [-3.85, 5.53, 46.99], [-1.6, 8.76, 46.95], [-0.54, 5.69, 45.28], [-4.92, 8.58, 45.2], [-6.94, 7.97, 45.2], [-2.71, 4.77, 45.17], [-1.58, 8.58, 43.52], [0.54, 4.77, 43.45], [-3.77, 7.82, 43.36], [-3.74, 5.52, 43.29], [-7.03, 7.82, 41.64], [-2.62, 4.92, 41.61], [-0.6, 5.52, 41.61], [-4.86, 8.75, 41.54], [-3.78, 5.69, 39.87], [-1.68, 8.58, 39.8], [-3.7, 7.97, 39.79], [-5.95, 4.77, 39.77], [-4.82, 8.58, 38.12], [-4.86, 10.88, 38.04], [-7.01, 7.82, 37.96], [-0.5, 5.52, 37.88], [-3.79, 7.82, 36.23], [-5.86, 4.92, 36.21], [-3.84, 5.52, 36.2], [-1.62, 8.75, 36.13], [-0.49, 5.67, 34.43], [-4.95, 8.62, 34.43], [-6.95, 7.98, 34.37], [-2.66, 4.77, 34.38], [-1.62, 8.53, 32.76], [0.61, 4.79, 32.5], [-3.86, 7.81, 32.57], [-3.65, 5.54, 32.49], [-6.6, 7.73, 31.1], [-2.88, 4.89, 30.59], [-0.7, 5.34, 30.65], [-4.71, 8.9, 30.8]], "relaxed_positions_A": [[-0.01, 6.57, 7.56], [-2.17, 7.85, 6.78], [-2.16, 9.14, 9.12], [-4.32, 4.57, 9.25], [-4.32, 6.12, 11.39], [-2.16, 7.66, 11.36], [-2.16, 9.16, 13.54], [-4.32, 10.69, 13.54], [-4.32, 6.11, 15.7], [-2.16, 7.64, 15.7], [-2.16, 9.16, 17.86], [-4.32, 10.69, 17.86], [-4.32, 6.11, 20.02], [-2.16, 7.64, 20.02], [-2.16, 9.16, 22.18], [-4.32, 10.69, 22.18], [-4.3, 6.17, 24.3], [-2.14, 7.68, 24.35], [-2.14, 9.25, 26.48], [-4.36, 10.71, 26.47], [-3.9, 6.04, 28.68], [-2.14, 8.03, 28.77], [-4.33, 6.57, 7.56], [-6.49, 7.85, 6.78], [-6.48, 9.14, 9.12], [-4.32, 10.68, 9.25], [0.0, 0.01, 11.39], [-6.48, 7.66, 11.36], [-6.48, 9.16, 13.54], [0.0, 4.58, 13.54], [0.0, 0.0, 15.7], [-6.48, 7.64, 15.7], [2.16, 3.05, 17.86], [0.0, 4.58, 17.86], [0.0, 0.0, 20.02], [-6.48, 7.64, 20.02], [-6.48, 9.16, 22.18], [0.0, 4.58, 22.18], [4.32, 6.12, 24.32], [-6.48, 7.65, 24.36], [-6.42, 9.07, 26.61], [0.05, 4.5, 26.49], [4.14, 6.03, 28.71], [-6.37, 7.24, 28.58], [-0.01, 0.46, 7.56], [-2.17, 1.74, 6.78], [-2.16, 3.03, 9.12], [0.0, 4.57, 9.25], [0.0, 6.12, 11.39], [-2.16, 1.55, 11.36], [-2.16, 3.05, 13.54], [-4.32, 4.58, 13.54], [0.0, 6.11, 15.7], [2.16, 7.64, 15.7], [-2.16, 3.05, 17.86], [-4.32, 4.58, 17.86], [0.0, 6.11, 20.02], [2.16, 7.64, 20.02], [-2.16, 3.05, 22.18], [-4.32, 4.58, 22.18], [-0.01, 6.08, 24.36], [2.15, 7.61, 24.32], [-2.19, 3.13, 26.37], [-4.28, 4.67, 26.44], [-0.27, 6.26, 28.43], [2.04, 7.62, 28.46], [2.74, 5.68, 50.84], [0.48, 2.41, 50.75], [-1.26, 1.48, 50.11], [0.96, 4.51, 50.08], [-2.69, 2.52, 48.99], [-2.76, 4.85, 48.93], [-0.56, 7.84, 48.85], [-7.01, 5.52, 48.72], [-1.63, 1.71, 47.13], [0.59, 4.91, 47.05], [2.62, 5.51, 47.01], [0.54, 2.63, 46.97], [-7.03, 5.68, 45.3], [-2.77, 2.45, 45.22], [-0.47, 7.95, 45.22], [-4.88, 10.86, 45.19], [0.57, 2.45, 43.54], [-5.95, 4.75, 43.46], [-1.62, 1.69, 43.38], [2.72, 5.5, 43.31], [-0.56, 7.8, 41.66], [-4.79, 11.01, 41.63], [-7.09, 5.5, 41.63], [-2.71, 2.62, 41.55], [2.69, 5.68, 39.89], [0.47, 2.45, 39.82], [-1.55, 1.84, 39.81], [0.52, 4.75, 39.79], [-2.68, 2.45, 38.14], [-2.71, 4.75, 38.06], [-0.54, 7.8, 37.98], [-7.0, 5.5, 37.9], [-1.64, 1.69, 36.25], [0.61, 4.9, 36.23], [2.63, 5.5, 36.22], [0.53, 2.62, 36.15], [-7.04, 5.68, 34.52], [-2.78, 2.45, 34.4], [-0.48, 7.93, 34.41], [-4.94, 10.89, 34.32], [0.59, 2.45, 32.69], [-5.73, 4.65, 32.85], [-1.64, 1.77, 32.52], [2.71, 5.61, 32.43], [-0.62, 7.73, 30.94], [-4.66, 11.04, 30.84], [-6.9, 5.38, 31.12], [-2.83, 2.59, 30.72], [-3.74, 5.68, 50.84], [-1.68, 8.52, 50.75], [-3.42, 7.59, 50.11], [-5.52, 4.51, 50.08], [-4.85, 8.63, 48.99], [-4.92, 10.96, 48.93], [-7.04, 7.84, 48.85], [-0.53, 5.52, 48.72], [-3.79, 7.82, 47.13], [-5.89, 4.91, 47.05], [-3.86, 5.51, 47.01], [-1.62, 8.74, 46.97], [-0.55, 5.68, 45.3], [-4.93, 8.56, 45.22], [-6.95, 7.95, 45.22], [-2.72, 4.75, 45.19], [-1.59, 8.56, 43.54], [0.53, 4.75, 43.46], [-3.78, 7.8, 43.38], [-3.76, 5.5, 43.31], [-7.04, 7.8, 41.66], [-2.63, 4.9, 41.63], [-0.61, 5.5, 41.63], [-4.87, 8.73, 41.55], [-3.79, 5.68, 39.89], [-1.69, 8.56, 39.82], [-3.71, 7.95, 39.81], [-5.96, 4.75, 39.79], [-4.84, 8.56, 38.14], [-4.87, 10.86, 38.06], [-7.02, 7.8, 37.98], [-0.52, 5.5, 37.9], [-3.8, 7.8, 36.25], [-5.87, 4.9, 36.23], [-3.85, 5.5, 36.22], [-1.63, 8.73, 36.15], [-0.51, 5.64, 34.44], [-4.94, 8.58, 34.41], [-6.96, 7.96, 34.41], [-2.67, 4.75, 34.4], [-1.66, 8.51, 32.76], [0.59, 4.75, 32.51], [-3.89, 7.79, 32.5], [-3.65, 5.5, 32.49], [-6.61, 7.66, 31.13], [-2.86, 4.85, 30.6], [-0.69, 5.35, 30.66], [-4.77, 8.86, 30.71]], "largest_force_eV_per_A": 0.022}, "run_times": ["structure search with the learned potential PET-MAD and D3 (162 atoms): 240 s on 16 vCPUs (AMD EPYC).", "r²SCAN+rVV10 potentials and edges of a bulk crystal in our DFT code, 2 runs (2 to 12 atoms): 4 to 11 s each on 16 vCPUs (AMD EPYC).", "HSE06 band edges of a bulk crystal in our DFT code, 2 runs (2 to 12 atoms): 8 to 19 s each on 16 vCPUs (AMD EPYC).", "r²SCAN+rVV10 relaxation of a slab in our DFT code, 3 runs (66 to 162 atoms): 48 to 361 s each on 16 vCPUs (AMD EPYC).", "r²SCAN+rVV10 single point of a slab in our DFT code, 3 runs (66 to 162 atoms): 53 to 250 s each on 16 vCPUs (AMD EPYC, Intel Xeon)."]}